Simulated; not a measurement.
{"reaction": "Zn(CH3)2 + OH → Zn(CH2)(CH3) + H2O", "what": "Abstraction in the gas: OH takes H from C.", "about": "One reaction of two uncharged molecules in the gas. The first is a precursor for atomic layer or chemical vapour deposition, a fragment of one or the product of its earlier exchanges, and the other a co-reactant, etchant, by-product or radical that it may meet. Such reactions run where doses overlap, and are only analogues of those on a surface. The reaction was listed by rule, so the same pair may react faster in another way, and its molecules may never have been made. Each is taken as a monomer, though some, such as BH3 and many of Al's, dimerise. Formulas show which atoms are joined, and no multiple bonds.", "method": {"program": "PySCF 2.15.1, in Gaussian basis sets with density fitting. Elements beyond Kr have scalar-relativistic core potentials, and lighter ones no relativity.", "search": "The learned potential OrbMol-v2 searched each molecule's shapes, conformers and spins. It sought the path from random guesses with the bonds half made, and by drawing the free molecules together, and followed each saddle down on both sides. Isomers of one complex are taken to interconvert freely.", "structures": "The lowest few forms of each molecule and the lowest path's saddles were relaxed in ωB97X-D3(BJ), in def2-TZVP with def2-SVP on C and H. So were that path's intermediates, and the reactants' complex and the deepest one where the potential binds them by over 34 kJ/mol, in one whole spin. That functional also gave the harmonic vibrations (by finite differences), the dipoles, the Mayer bond orders and the Hirshfeld charges, whose free atoms are spherical, spin-restricted Hartree–Fock ones.", "energies": "Single points on those structures in def2-TZVPD, with no counterpoise correction. ωB97M-V is the main method, and each molecule has the spin that is lowest in it. Open shells are unrestricted, and so is a singlet saddle, pair's complex or molecule with a partly filled d shell, where ωB97X-D3(BJ) finds that lower. Those states were tested for stability only in that functional, from which the others start. The d⁰ molecules of Cr, Ru and Os were tested too, unless a doubt says otherwise, but are taken as open shells only where all four functionals prefer that by 8 kJ/mol or more, since exact exchange favours it. Other singlet molecules are restricted and untested. r²SCAN has no exact exchange, and usually puts barriers too low. Spin–orbit coupling is left out, but for the levels of free O, OH and halogen atoms, which are from separate first-order PBE0 runs in our DFT code.", "CCSD(T)": "On restricted Hartree–Fock orbitals with a frozen core, in def2-TZVPP, plus MP2's change on going to def2-QZVPP. It isn't extrapolated to a complete basis. Transition metals' outer s and p shells, and the d shells of Ga to Br and In to I, are correlated in these valence bases with no counterpoise correction, which overbinds their saddles and complexes (by up to 26 kJ/mol, or 39%, in a few tests in MP2).", "thermal_terms": "Ideal gases at 1 bar, of rigid rotors with unscaled harmonic vibrations, each in one conformer. The entropy of modes under about 100 cm⁻¹ is damped by Grimme's formula. All the methods share these terms.", "rates": "Transition-state theory from the free reactants over each saddle, with Eckart's tunnelling. That is in series with their meeting, as hard spheres 5 Å across, and with the products' parting, by detailed balance with such a meeting (or for a single product, with its falling apart at kT/h). They're forward rates, in the limit of high pressure, with any complex in a steady state. An error of 10 kJ/mol changes one eightfold at 300 °C. The shared entropies' error can be tenfold too, and isn't in the spread."}, "known_errors": ["Against measurements on small molecules, ωB97M-V missed three of our five marks. Its reaction enthalpies are off by 7 kJ/mol on average (8%) in 27 cases with no transition metal, which passed, and by 20 (24%) in 14 with one, which missed. Its 16 rates of abstraction are off threefold on average, which passed. Its 12 other rates are off twentyfold, and their changes between like cases by 106%, which missed. The worst are its only two of transition metals: Ti(NMe2)4 with NH3 is ten million times too slow, for no known reason, and Fe(CO)4 with H2, which changes spin, 20,000 times too fast. Its 20 activation energies are off by 7 kJ/mol (42%), which missed. In that order CCSD(T), which lacks that Ti case, is off by 6%, 16%, elevenfold, eightfold and 21%. Four more cases have no calculated rate. Nearly all the rates are of silanes and germanes, and none is of Mo, W, Ru, Rh or Ir, nor of an exchange between centres, a silylation, an addition to an oxo or a transfer of O.", "In 47 random cases with a rate, most of them small, a separate search from other random starts gave one over ten times higher in 1 (2%), by 300,000 times, and over ten times lower in 2.", "DFT refines only the potential's lowest saddle for a stage, unless that fails. "], "molecules": {"Zn(CH3)2": {"spin": "singlet", "reacting_bonds": ["C–H 1.10 Å, order 0.96"], "charges_e": ["Zn +0.48", "C -0.32"], "dipole_D": 0.0, "symmetry_number": 6}, "OH": {"spin": "doublet", "dipole_D": 1.75, "symmetry_number": 1}, "Zn(CH2)(CH3)": {"spin": "doublet", "charges_e": ["Zn +0.46"], "dipole_D": 0.07, "symmetry_number": 2}, "H2O": {"spin": "singlet", "reacting_bonds": ["O–H 0.96 Å, order 1.00"], "dipole_D": 2.05, "symmetry_number": 2}}, "reaction_enthalpy_at_298_K_kJ_mol": {"ωB97M-V": -70.3, "PW6B95-D3(BJ)": -67.7, "PBE0-D3(BJ)": -70.5, "r²SCAN-D4": -77.3, "CCSD(T)": -75.3, "range": "9.6 kJ/mol, 13% of their mean size", "signs": "agree"}, "of_which_zero_point_kJ_mol": -0.9, "reaction_entropy_at_298_K_J_mol_K": 12.8, "ωB97M-V_reaction_free_energy_at_1_bar_kJ_mol": {"100 °C": -75.2, "200 °C": -76.6, "300 °C": -78.0, "400 °C": -79.4}, "paths": [{"whole_spin": "doublet", "tries": 336, "path": "The lowest found. A lower one may exist.", "stages": [{"saddle_between": "the reactants' complex and the products' complex, by descents in DFT", "imaginary_mode_cm-1": "1425i", "enthalpy_over_the_free_reactants_at_298_K_kJ_mol": {"ωB97M-V": -17.5, "PW6B95-D3(BJ)": -19.0, "PBE0-D3(BJ)": -26.9, "r²SCAN-D4": -42.7, "CCSD(T)": -25.6, "range": "25.2 kJ/mol, 96% of their mean size", "signs": "agree"}, "of_which_zero_point_kJ_mol": -4.8, "entropy_at_298_K_J_mol_K": -120.7, "parting": ["C–H 1.39 Å, order 0.50"], "forming": ["O–H 1.25 Å, order 0.41"], "other_bonds_between_the_two": ["Zn–O 2.01 Å, order 0.45"], "charge_on_the_first_reactants_atoms_e": 0.21, "spin_on_them": 0.95, "structure_Å": "Zn 0.00 0.00 0.00; C 1.86 0.12 0.59; H 1.91 0.60 1.58; H 2.30 -0.88 0.67; H 2.47 0.71 -0.12; C -1.32 0.46 -1.66; H -1.14 -0.05 -2.62; H -1.66 1.50 -1.83; H -1.83 -0.24 -0.58; O -1.80 -0.67 0.59; H -2.05 -1.58 0.78"}], "lowest_complexes_found": [{"what": "the reactants' complex", "enthalpy_over_the_free_reactants_at_298_K_kJ_mol": {"ωB97M-V": -128.7, "PW6B95-D3(BJ)": -129.7, "PBE0-D3(BJ)": -128.6, "r²SCAN-D4": -148.0, "range": "19.4 kJ/mol, 15% of their mean size", "signs": "agree"}, "entropy_at_298_K_J_mol_K": -100.3, "parting": ["C–H 1.09 Å, order 0.96"], "forming": ["O–H 2.56 Å, order 0.00"], "other_bonds_between_the_two": ["Zn–O 1.80 Å, order 0.94"], "charge_on_the_first_reactants_atoms_e": 0.35, "spin_on_them": 0.99}]}], "rates": {"°C": [100, 200, 300, 400], "log10_rate_constant_cm3_per_molecule_and_s": {"ωB97M-V": [-10.3, -10.6, -10.7, -10.8], "PW6B95-D3(BJ)": [-10.1, -10.4, -10.6, -10.7], "PBE0-D3(BJ)": [-9.4, -9.7, -10.0, -10.1], "r²SCAN-D4": [-9.2, -9.2, -9.2, -9.3], "CCSD(T)": [-9.5, -9.8, -10.1, -10.2], "range": [1.1, 1.4, 1.5, 1.5]}, "ωB97M-V_log10_chance_per_collision": [-1.1, -1.4, -1.6, -1.7], "ωB97M-V_limited_at_300_°C_by": "a saddle", "ωB97M-V_tunnelling_factor_at_the_highest_saddle": [1.0, 1.0, 1.0, 1.0]}, "doubts": ["Some of these results are doubtful; see the notes after them."], "notes_on_the_results": {"doubts": ["Its highest saddle lies below the free reactants in electronic energy, where transition-state theory overstates the rate. No barrier was sought on the way into the complex before it."]}, "run_times": ["search over shapes, conformers and spins, with the learned potential OrbMol-v2, 4 runs (2 to 9 atoms): 9 to 22 s each on 4 vCPUs (AMD EPYC, Intel Xeon).", "ωB97X-D3(BJ) relaxations and vibrations, and single points in four functionals, in PySCF, 4 runs (2 to 9 atoms): 7 to 205 s each on 4 vCPUs (AMD EPYC).", "search for a reaction's path, with the learned potential OrbMol-v2, 2 runs (11 atoms): 287 to 492 s each on 16 vCPUs (AMD EPYC).", "ωB97X-D3(BJ) saddle search and vibrations, and single points in four functionals, in PySCF (11 atoms): 922 s on 4 vCPUs (AMD EPYC).", "ωB97X-D3(BJ) relaxation of a complex, its vibrations, and single points in four functionals, in PySCF (11 atoms): 502 s on 4 vCPUs (AMD EPYC).", "CCSD(T) in a triple-zeta basis, and MP2 in that and a quadruple-zeta one, in PySCF (11 atoms): 3,501 s on 16 vCPUs (AMD EPYC).", "CCSD(T) in a triple-zeta basis, and MP2 in that and a quadruple-zeta one, in PySCF, 2 runs (8 to 9 atoms): 268 to 560 s each on 8 vCPUs (AMD EPYC, Intel Xeon).", "CCSD(T) in a triple-zeta basis, and MP2 in that and a quadruple-zeta one, in PySCF, 2 runs (2 to 3 atoms): 5 s each on 4 vCPUs (AMD EPYC)."]}